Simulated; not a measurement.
{"title": "La dissolved in tetragonal W₂N", "series": ["Guests in tetragonal W₂N, on the W site", "La in conducting nitrides, on a metal's site"], "method": "Plane-wave PAW DFT in our DFT code, in a neutral periodic cell of the ideal crystal, of fixed size, at 0 K, with no zero-point energy or spin–orbit coupling. The learned potential PET-MAD-S 1.6 proposed starting structures, and gives none of the values. r²SCAN relaxed them with quicker settings: a 2×2×2 k-mesh, a smearing of 0.2 eV, coarser grids, larger cores for a host's late metals, and plane waves that fade out around 390 eV. r²SCAN's energies are single points at those structures, on a 6×6×6 mesh (interpolated from a coarser one) with that cutoff at 510 eV and a search for lower electronic and magnetic states, and are extrapolated from a smearing of 0.1 eV to none. PBEsol, RPBE and optB86b-vdW gave single points on the coarse mesh, with spin only where r²SCAN has moments and with those structures stretched to each one's own lattice, and take r²SCAN's correction for the mesh.", "definitions": "A solution energy is that of putting one guest atom in the crystal, and is positive where that costs energy. The guest comes from double hexagonal close-packed La. A removed host atom joins its own pure element (body-centred cubic W; N₂ gas), so energies for different sites aren't for one equilibrium. A relaxation volume is by how much the defect would swell the crystal at a fixed shape (which the bulk modulus also assumes), from the cell's pressure. The strain energy is roughly what that swelling would take off the solution energy, and hasn't been taken off.", "known_errors": "These solution energies haven't been checked against measurements. In tests, a final mesh 1.6 times as dense moved 9 solution energies by 0.03 eV on average (0.9% of their size, and 0.06 eV at most). Cells of twice the size moved 15 solution energies by 0.05 eV on average (1.4% of their size, and 0.19 eV at most). VASP in our DFT code's place moved 9 solution energies by 0.01 eV on average (0.3% of their size, and 0.03 eV at most).", "host": {"name": "tetragonal W₂N", "structure": "β-Mo₂N type, which is rock salt with ordered vacancies on half the nitrogen sites", "space_group": "I4_1/amd (141)", "r²SCAN lattice constants, Å": [4.288, 4.288, 7.86], "r²SCAN bulk modulus, GPa": 364, "supercell": "96 sites, at least 11.63 Å from their images", "formation energy, eV per atom": {"r²SCAN": -0.11, "PBEsol": -0.22, "RPBE": 0.06, "optB86b-vdW": -0.2}, "r²SCAN mean Bader charges, e": {"W": 0.84, "N": -1.68}}, "sites": {"on the W site": {"solution energy, eV": {"against pure W": {"r²SCAN": 1.03, "PBEsol": 0.85, "RPBE": 0.74, "optB86b-vdW": 0.74}}, "agreement": "r²SCAN, PBEsol, RPBE and optB86b-vdW put it from 0.74 to 1.03 eV, a spread of 28% of r²SCAN's value.", "in r²SCAN": {"guest's nearest atoms' distances, Å": {"N": [2.33, 2.33, 2.42], "W": [2.95, 2.95, 3.02, 3.02]}, "guest's Bader charge, e": 1.18, "guest's Bader volume, Å³": 16.4, "guest's moment, μB": 0.0, "relaxation volume, Å³": 13.9, "those distances in the perfect crystal, Å": {"N": [2.11, 2.15, 2.15], "W": [2.72, 2.72]}, "guest's distance from the site, Å": 0.12, "largest move of a host atom, Å": 0.3, "strain energy of the fixed cell, eV": 0.19, "atoms around the guest (x y z from it, Å)": "N 0.00 -2.32 -0.22; N 0.00 2.32 -0.22; N 0.00 0.00 -2.42; W -2.37 0.00 1.75; W 2.38 0.00 1.75; W 0.00 -2.31 1.95; W 0.00 2.31 1.95; W -2.18 0.00 -2.15; W 2.18 0.00 -2.15; W -2.17 -2.26 -0.46; W -2.17 2.26 -0.46; W 2.17 -2.25 -0.46; W 2.17 2.26 -0.46; W 0.00 -2.12 -2.35; W 0.00 2.12 -2.35; N 2.11 -2.11 1.66; N -2.11 -2.11 1.66; N 2.11 2.11 1.66; N -2.11 2.11 1.66"}}}, "notes_on_the_results": {"doubts": ["In r²SCAN this ideal crystal would gain by forming vacancies at any chemical potentials, so a real one probably differs from it, and nothing is given for an equilibrium."]}, "run_times": ["r²SCAN relaxation of the perfect supercell, in our DFT code (96 atoms): 58 s on 16 vCPUs (AMD EPYC).", "r²SCAN single points at the full cutoff, on the fine mesh with a search for lower electronic states, and on the coarse mesh, in our DFT code (96 atoms): 834 s on 16 vCPUs (AMD EPYC).", "single points in PBEsol, RPBE, optB86b-vdW, in our DFT code (96 atoms): 110 s on 8 vCPUs (AMD EPYC).", "relaxations of a reference crystal or molecule in each functional, in our DFT code, 8 runs (1 to 6 atoms): 8 to 37 s each on 8 vCPUs (AMD EPYC).", "a search for single sites' forms with the learned potential PET-MAD-S 1.6, which only proposes structures (96 atoms): 91 s on 4 vCPUs (AMD EPYC).", "r²SCAN relaxations of one site, in our DFT code (96 atoms): 90 s on 8 vCPUs (Intel Xeon 6975P-C).", "r²SCAN single points at the full cutoff, on the fine mesh with a search for lower electronic states, and on the coarse mesh, in our DFT code (96 atoms): 46 s on one H100.", "single points in PBEsol, RPBE, optB86b-vdW, in our DFT code (96 atoms): 12 s on one H100."]}